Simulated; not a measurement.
{"material": "Fm-3m LaP(100) on Pbam PbZrO₃(001)", "family": "junctions of semiconductors and insulators", "design": {"substrate": "PbZrO3", "film": "LaP", "fit": 1}, "method": "One abrupt interface between two stoichiometric slabs in vacuum, at 0 K, with the film strained to the substrate. Indices are on the axes of each space group's standard setting. Each crystal was relaxed beforehand in r²SCAN+rVV10 in VASP. The learned potential PET-MAD ranked its faces and endings, and with D3 chose the arrangement, and but for magnetic metals and some other magnets set the film's thinning and inner displacements and each slab's far face, which DFT holds as they are. r²SCAN+rVV10 in our DFT code (PAW, 480 eV, dipole correction) relaxed up to 6 Å on each side of the interface, and the same atoms of each slab alone, for up to three pairs of endings. The values are those of the pair with the highest work of separation less the cost of its two cuts, which is the potential's less what the bare slabs gain in DFT. Band edges are those of the unstrained bulk crystals in HSE06, plus any spin–orbit shift from r²SCAN in VASP, lined up by the atoms' potentials in each slab's middle, and followed to the interface along any field there.", "check_against_measurements": {"summary": "The valence offsets were compared with published measurements on 103 pairs, whatever face was measured, and the conduction offsets on 40, many of them derived from measured gaps. They were 0.91 and 0.93 eV off (root mean square). Half of the valence offsets were within 0.38 eV, but 19 missed by over 1 eV, and the worst by 3.9 eV. Sorted afterwards, those with a face that is said to be made neutral by a partly filled plane, or with a warning of a field, did no better than predicting no change, and those with a gap of over 6 eV were about 1.2 eV off. The work and the dipole are unchecked. About a fifth of the library was added after this comparison: most of its magnets, ordered alloys and semimetals, every crystal of over 24 atoms, and those with Pr, Nd or a noble gas.", "properties": {"valence offset": {"bar": "missed, with a mean error in a change of 0.92 eV, against a bar of 0.35 and 1.76 for predicting no change", "least_change_taken_as_resolved": "0.95 eV"}, "conduction offset": {"bar": "missed, with a mean error in a change of 0.70 eV, against a bar of 0.35 and 1.42 for predicting no change", "least_change_taken_as_resolved": "0.95 eV"}}}, "known_limit": "Our DFT code often warns that a k-mesh, which is shifted off Γ, lacks the crystal's symmetry. For 107 bulk crystals with that warning, the HSE06 gaps were within 0.1 eV of VASP's. Its effect on the slabs is untested.", "warnings": ["Only those faces of PbZrO₃ that have small cells were tried, so it may have one of lower energy.", "Nothing tests how far the two crystals would react in time, or whether this interface could be grown. Other faces, endings or oxygen contents can give very different values."], "caution": "Some of these results are doubtful; see the notes after them.", "substrate": {"formula": "PbZrO3", "space_group": "Pbam", "lattice_lengths_A": [5.88, 11.804, 8.193], "face": "(001)", "cells_in_the_ending": 1, "outer_planes_before_relaxing": "O₄, Zr₄O₄ at 0.5 Å, Pb₄O₄ at 2.4 Å", "on_the_relaxed_bare_face": "each element's outermost atom lies at a depth of 0.0 Å for O, 0.4 Å for Zr and 2.2 Å for Pb", "hse06_gap_eV": 3.53, "r2scan_rvv10_gap_without_spin_orbit_coupling_eV": 3.12, "spin_orbit_coupling_included": true, "bare_ionisation_energy_eV": 5.81, "bare_electron_affinity_eV": 2.28}, "film": {"formula": "LaP", "space_group": "Fm-3m", "lattice_lengths_A": [6.05, 6.05, 6.05], "face": "(100)", "cells_in_the_ending": 1, "outer_planes_before_relaxing": "LaP, LaP at 3.0 Å", "on_the_relaxed_bare_face": "each element's outermost atom lies at a depth of 0.0 Å for P and 0.0 Å for La", "note": "The lattice lengths are the unstrained crystal's, and the bare levels the strained film's.", "hse06_gap_eV": 0.07, "r2scan_rvv10_gap_without_spin_orbit_coupling_eV": 0.05, "spin_orbit_coupling_included": true, "bare_ionisation_energy_eV": 3.78, "bare_electron_affinity_eV": 3.71}, "fit": "4 cells of LaP(100) on 1 of PbZrO₃(001), with [001] along [100], in 69.4 Å² and 184 atoms; the film is strained by −2.4% and −2.8% in the plane and +0.7% along its normal", "values": {"valence_offset_eV": 2.93, "conduction_offset_eV": -0.53, "work_of_separation_J_per_m2": 2.01, "shortest_distance_across_A": 2.54, "interface_dipole_eV": 0.9, "alignment": "straddling (type I), with the lower conduction edge in LaP and the higher valence edge in LaP"}, "standard_errors": {"work_of_separation_J_per_m2": 0.01, "valence_offset_eV": 0.03, "conduction_offset_eV": 0.03, "interface_dipole_eV": 0.05, "shortest_distance_across_A": 0.03}, "definitions": {"valence_offset_eV": "The film's valence edge less the substrate's.", "conduction_offset_eV": "The film's conduction edge less the substrate's.", "work_of_separation_J_per_m2": "The energy to part the interface into two relaxed slabs, with the film still strained.", "shortest_distance_across_A": "The shortest distance between an atom of the substrate and one of the film.", "interface_dipole_eV": "How far joining raises the film's levels against the substrate's, from where a common vacuum level puts them.", "standard_errors": "Rough allowances for tied endings, a field in a slab, charge in r²SCAN's bands or a semimetal's gap on the k-mesh. They aren't statistical, and leave out the method's own error."}, "search": ["the learned potential PET-MAD, with D3's dispersion, relaxed 30 placings of 3 pairs of endings, and has a work of separation of 2.12 J/m² for this one", "PbZrO₃ ends, before relaxing and in one cell of its face, in O₄, Zr₄O₄ at 0.5 Å, Pb₄O₄ at 2.4 Å", "LaP ends, before relaxing and in one cell of its face, in LaP, LaP at 3.0 Å"], "other_endings": ["in the same DFT with PbZrO₃ ending in Zr₄O₄, O₄ at 0.5 Å, Pb₄O₄ at 2.3 Å, which ranks 0.02 J/m² behind: valence offset +2.99 eV, conduction offset −0.47 eV, dipole +1.00 eV and work of separation 2.00 J/m², with a bare ionisation energy of 5.78 eV for PbZrO₃ and P–Zr nearest across (its joined cell's furthest atom, of O, moved 0.64 Å)", "in the same DFT with PbZrO₃ ending in Pb₄O₄, Zr₄O₄ at 1.9 Å, O₄ at 2.3 Å, which ranks 0.66 J/m² behind: valence offset +2.25 eV, conduction offset −1.21 eV, dipole +0.66 eV and work of separation 1.36 J/m², with a bare ionisation energy of 5.37 eV for PbZrO₃ and La–O nearest across (its joined cell's furthest atom, of Pb, moved 0.27 Å)", "another pair of endings ties with the first, in this ranking or in the potential's alone, so its values could have come first"], "bonding": "shortest distance across 2.54 Å (La–O, the film's atom first); contacts within 1.17 times their covalent radii and 0.7 Å of both atoms' shortest: La–O 11.5 per nm² at 2.54–2.86 Å, P–Zr 5.8 per nm² at 2.60–2.62 Å", "structure": {"cell_A": [[5.88, 0.0, 0.0], [0.0, 11.804, 0.0], [0.0, 0.0, 60.48]], "symbols": "Pb Pb Pb Pb O O O O O O O O Zr Zr Zr Zr O O O O Pb Pb Pb Pb O O O O O O O O Zr Zr Zr Zr O O O O Pb Pb Pb Pb O O O O O O O O Zr Zr Zr Zr O O O O Pb Pb Pb Pb O O O O O O O O Zr Zr Zr Zr O O O O Pb Pb Pb Pb O O O O O O O O Zr Zr Zr Zr O O O O Pb Pb Pb Pb O O O O O O O O Zr Zr Zr Zr O O O O La P La P La P La P La P La P La P La P La P La P La P La P La P La P La P La P La P La P La P La P La P La P La P La P La P La P La P La P La P La P La P La P", "substrate_atoms": 120, "positions_from_the_learned_potential_A": [[0.82, 1.59, 7.02], [4.79, 10.03, 7.35], [3.76, 4.32, 7.01], [1.85, 7.67, 7.36], [1.24, 9.85, 7.32], [4.61, 2.26, 7.48], [4.18, 7.85, 7.32], [1.67, 3.64, 7.48], [0.28, 0.32, 8.91], [3.23, 5.58, 8.91], [0.26, 6.09, 9.15], [3.19, 11.62, 9.15], [4.49, 7.27, 9.28], [1.43, 4.41, 9.42], [4.36, 1.49, 9.42], [1.54, 10.44, 9.28], [5.47, 9.19, 9.42], [0.03, 3.01, 9.92], [2.97, 2.89, 9.93], [2.53, 8.52, 9.42], [1.24, 1.54, 11.41], [4.63, 10.25, 11.42], [4.18, 4.36, 11.41], [1.69, 7.46, 11.42], [1.18, 10.56, 11.35], [4.71, 1.02, 11.43], [4.12, 7.15, 11.35], [1.77, 4.88, 11.43], [0.18, 2.82, 13.19], [5.7, 8.99, 13.19], [2.76, 8.72, 13.19], [3.12, 3.09, 13.19], [1.42, 4.43, 13.46], [4.46, 7.37, 13.46], [1.52, 10.34, 13.46], [4.36, 1.47, 13.46], [0.0, 5.9, 13.64], [2.94, 0.0, 13.64], [0.0, 0.0, 13.84], [2.94, 5.9, 13.84], [1.19, 1.45, 15.5], [4.69, 10.35, 15.5], [4.13, 4.45, 15.5], [1.75, 7.35, 15.5], [1.32, 9.95, 15.5], [4.56, 1.86, 15.5], [4.26, 7.76, 15.5], [1.62, 4.04, 15.5], [0.0, 0.0, 17.16], [2.94, 5.9, 17.16], [0.0, 5.9, 17.37], [2.94, 0.0, 17.37], [4.46, 7.37, 17.55], [1.42, 4.43, 17.55], [4.36, 1.47, 17.55], [1.52, 10.34, 17.55], [5.7, 8.99, 17.81], [0.18, 2.82, 17.81], [3.12, 3.09, 17.81], [2.76, 8.72, 17.81], [1.23, 1.52, 19.6], [4.65, 10.28, 19.6], [4.17, 4.38, 19.6], [1.71, 7.42, 19.6], [1.18, 10.69, 19.6], [4.7, 1.11, 19.6], [4.12, 7.01, 19.6], [1.76, 4.79, 19.6], [0.18, 2.82, 21.38], [5.7, 8.99, 21.38], [2.76, 8.72, 21.38], [3.12, 3.09, 21.38], [1.42, 4.43, 21.65], [4.46, 7.37, 21.65], [1.52, 10.34, 21.65], [4.36, 1.47, 21.65], [0.0, 5.9, 21.83], [2.94, 0.0, 21.83], [0.0, 0.0, 22.04], [2.94, 5.9, 22.04], [1.19, 1.45, 23.69], [4.69, 10.35, 23.69], [4.13, 4.45, 23.69], [1.75, 7.35, 23.69], [1.32, 9.95, 23.69], [4.56, 1.86, 23.69], [4.26, 7.76, 23.69], [1.62, 4.04, 23.69], [0.0, 0.0, 25.35], [2.94, 5.9, 25.35], [0.02, 5.92, 25.67], [2.96, 11.78, 25.67], [4.46, 7.41, 25.73], [1.42, 4.41, 25.72], [4.36, 1.5, 25.72], [1.52, 10.3, 25.73], [5.71, 8.98, 26.0], [0.14, 2.84, 25.99], [3.08, 3.05, 25.99], [2.77, 8.72, 26.0], [1.27, 1.46, 27.76], [4.61, 10.44, 27.77], [4.21, 4.46, 27.76], [1.68, 7.29, 27.77], [1.16, 10.66, 27.8], [4.7, 1.15, 27.8], [4.1, 7.04, 27.8], [1.75, 4.75, 27.8], [0.35, 2.61, 29.8], [0.26, 8.55, 29.83], [3.19, 9.14, 29.81], [3.29, 3.29, 29.81], [1.43, 4.45, 29.86], [4.42, 7.39, 29.85], [1.48, 10.34, 29.85], [4.37, 1.46, 29.86], [5.53, 5.56, 29.93], [2.59, 0.34, 29.92], [5.5, 11.44, 30.04], [2.57, 6.25, 30.05], [1.48, 4.43, 53.41], [4.42, 4.43, 53.47], [4.41, 4.43, 50.45], [1.47, 4.43, 50.48], [1.47, 4.42, 47.45], [4.41, 4.42, 47.45], [4.41, 4.42, 44.41], [1.47, 4.42, 44.41], [1.47, 4.42, 41.36], [4.41, 4.42, 41.36], [4.41, 4.42, 38.32], [1.47, 4.42, 38.32], [1.47, 4.42, 35.33], [4.4, 4.44, 35.25], [4.37, 4.46, 31.99], [1.44, 4.38, 32.46], [1.48, 10.34, 53.41], [4.42, 10.34, 53.47], [4.41, 10.33, 50.45], [1.47, 10.33, 50.48], [1.47, 10.33, 47.45], [4.41, 10.33, 47.45], [4.41, 10.33, 44.41], [1.47, 10.33, 44.41], [1.47, 10.33, 41.36], [4.41, 10.33, 41.36], [4.41, 10.33, 38.32], [1.47, 10.33, 38.32], [1.48, 10.33, 35.33], [4.42, 10.34, 35.26], [4.43, 10.35, 32.03], [1.48, 10.31, 32.47], [4.42, 7.38, 53.41], [1.48, 7.38, 53.47], [1.47, 7.38, 50.45], [4.41, 7.38, 50.48], [4.41, 7.37, 47.45], [1.47, 7.37, 47.45], [1.47, 7.37, 44.41], [4.41, 7.37, 44.41], [4.41, 7.37, 41.36], [1.47, 7.37, 41.36], [1.47, 7.37, 38.32], [4.41, 7.37, 38.32], [4.41, 7.38, 35.33], [1.47, 7.37, 35.26], [1.48, 7.37, 32.02], [4.42, 7.41, 32.47], [4.42, 1.48, 53.41], [1.48, 1.48, 53.47], [1.47, 1.48, 50.45], [4.41, 1.48, 50.48], [4.41, 1.47, 47.45], [1.47, 1.47, 47.45], [1.47, 1.47, 44.41], [4.41, 1.47, 44.41], [4.41, 1.47, 41.36], [1.47, 1.47, 41.36], [1.47, 1.47, 38.32], [4.41, 1.47, 38.32], [4.41, 1.48, 35.33], [1.46, 1.47, 35.25], [1.44, 1.46, 31.99], [4.39, 1.53, 32.46]], "relaxed_positions_A": [[0.82, 1.59, 7.02], [4.79, 10.03, 7.35], [3.76, 4.32, 7.01], [1.85, 7.67, 7.36], [1.24, 9.85, 7.32], [4.61, 2.26, 7.48], [4.18, 7.85, 7.32], [1.67, 3.64, 7.48], [0.28, 0.32, 8.91], [3.23, 5.58, 8.91], [0.26, 6.09, 9.15], [3.19, 11.62, 9.15], [4.49, 7.27, 9.28], [1.43, 4.41, 9.42], [4.36, 1.49, 9.42], [1.54, 10.44, 9.28], [5.47, 9.19, 9.42], [0.03, 3.01, 9.92], [2.97, 2.89, 9.93], [2.53, 8.52, 9.42], [1.24, 1.54, 11.41], [4.63, 10.25, 11.42], [4.18, 4.36, 11.41], [1.69, 7.46, 11.42], [1.18, 10.56, 11.35], [4.71, 1.02, 11.43], [4.12, 7.15, 11.35], [1.77, 4.88, 11.43], [0.18, 2.82, 13.19], [5.7, 8.99, 13.19], [2.76, 8.72, 13.19], [3.12, 3.09, 13.19], [1.42, 4.43, 13.46], [4.46, 7.37, 13.46], [1.52, 10.34, 13.46], [4.36, 1.47, 13.46], [0.0, 5.9, 13.64], [2.94, 0.0, 13.64], [0.0, 0.0, 13.84], [2.94, 5.9, 13.84], [1.19, 1.45, 15.5], [4.69, 10.35, 15.5], [4.13, 4.45, 15.5], [1.75, 7.35, 15.5], [1.32, 9.95, 15.5], [4.56, 1.86, 15.5], [4.26, 7.76, 15.5], [1.62, 4.04, 15.5], [0.0, 0.0, 17.16], [2.94, 5.9, 17.16], [0.0, 5.9, 17.37], [2.94, 0.0, 17.37], [4.46, 7.37, 17.55], [1.42, 4.43, 17.55], [4.36, 1.47, 17.55], [1.52, 10.34, 17.55], [5.7, 8.99, 17.81], [0.18, 2.82, 17.81], [3.12, 3.09, 17.81], [2.76, 8.72, 17.81], [1.23, 1.52, 19.6], [4.65, 10.28, 19.6], [4.17, 4.38, 19.6], [1.71, 7.42, 19.6], [1.18, 10.69, 19.6], [4.7, 1.11, 19.6], [4.12, 7.01, 19.6], [1.76, 4.79, 19.6], [0.18, 2.82, 21.38], [5.7, 8.99, 21.38], [2.76, 8.72, 21.38], [3.12, 3.09, 21.38], [1.42, 4.43, 21.65], [4.46, 7.37, 21.65], [1.52, 10.34, 21.65], [4.36, 1.47, 21.65], [0.0, 5.9, 21.83], [2.94, 0.0, 21.83], [0.0, 0.0, 22.04], [2.94, 5.9, 22.04], [1.19, 1.45, 23.69], [4.69, 10.35, 23.69], [4.13, 4.45, 23.69], [1.75, 7.35, 23.69], [1.32, 9.95, 23.69], [4.56, 1.86, 23.69], [4.26, 7.76, 23.69], [1.62, 4.04, 23.69], [0.0, 0.0, 25.35], [2.94, 5.9, 25.35], [0.01, 5.92, 25.64], [2.95, 11.78, 25.64], [4.45, 7.41, 25.74], [1.42, 4.41, 25.73], [4.36, 1.49, 25.73], [1.51, 10.3, 25.74], [5.69, 9.0, 25.98], [0.15, 2.84, 25.98], [3.09, 3.07, 25.98], [2.75, 8.71, 25.99], [1.27, 1.46, 27.79], [4.61, 10.43, 27.82], [4.21, 4.45, 27.8], [1.67, 7.28, 27.82], [1.16, 10.68, 27.8], [4.7, 1.14, 27.8], [4.1, 7.03, 27.8], [1.76, 4.76, 27.8], [0.33, 2.62, 29.79], [0.24, 8.57, 29.81], [3.18, 9.13, 29.81], [3.27, 3.28, 29.79], [1.42, 4.44, 29.86], [4.42, 7.38, 29.85], [1.48, 10.33, 29.85], [4.36, 1.46, 29.86], [5.53, 5.56, 29.93], [2.59, 0.34, 29.93], [5.5, 11.45, 30.05], [2.57, 6.25, 30.05], [1.47, 4.44, 53.48], [4.41, 4.44, 53.53], [4.41, 4.43, 50.51], [1.47, 4.43, 50.55], [1.47, 4.43, 47.52], [4.41, 4.43, 47.52], [4.41, 4.43, 44.47], [1.47, 4.43, 44.47], [1.47, 4.43, 41.43], [4.41, 4.43, 41.43], [4.41, 4.43, 38.38], [1.47, 4.43, 38.38], [1.46, 4.42, 35.36], [4.4, 4.44, 35.27], [4.37, 4.46, 32.06], [1.44, 4.37, 32.46], [1.47, 10.34, 53.48], [4.41, 10.34, 53.53], [4.41, 10.34, 50.51], [1.47, 10.34, 50.55], [1.47, 10.33, 47.52], [4.41, 10.33, 47.52], [4.41, 10.33, 44.47], [1.47, 10.33, 44.47], [1.47, 10.33, 41.43], [4.41, 10.33, 41.43], [4.41, 10.33, 38.38], [1.47, 10.33, 38.38], [1.47, 10.33, 35.36], [4.41, 10.34, 35.28], [4.43, 10.35, 32.08], [1.48, 10.3, 32.47], [4.41, 7.39, 53.48], [1.47, 7.39, 53.53], [1.47, 7.38, 50.51], [4.41, 7.39, 50.55], [4.41, 7.38, 47.52], [1.47, 7.38, 47.52], [1.47, 7.38, 44.47], [4.41, 7.38, 44.47], [4.41, 7.38, 41.43], [1.47, 7.38, 41.43], [1.47, 7.38, 38.38], [4.41, 7.38, 38.38], [4.41, 7.38, 35.36], [1.47, 7.37, 35.28], [1.49, 7.36, 32.07], [4.42, 7.41, 32.47], [4.41, 1.49, 53.48], [1.47, 1.49, 53.53], [1.47, 1.48, 50.51], [4.41, 1.48, 50.55], [4.41, 1.48, 47.52], [1.47, 1.48, 47.52], [1.47, 1.48, 44.47], [4.41, 1.48, 44.47], [4.41, 1.48, 41.43], [1.47, 1.48, 41.43], [1.47, 1.48, 38.38], [4.41, 1.48, 38.38], [4.4, 1.48, 35.36], [1.46, 1.47, 35.27], [1.44, 1.44, 32.06], [4.38, 1.53, 32.46]], "largest_force_eV_per_A": 0.045}, "notes_on_the_results": {"warnings": ["r²SCAN all but closes LaP's gap, so its edges are less sure."]}, "run_times": ["structure search with the learned potential PET-MAD and D3 (184 atoms): 752 s on 16 vCPUs (AMD EPYC).", "r²SCAN+rVV10 potentials and edges of a bulk crystal in our DFT code, 2 runs (2 to 40 atoms): 5 to 16 s each on 16 vCPUs (AMD EPYC, Intel Xeon).", "HSE06 band edges of a bulk crystal in our DFT code (40 atoms): 50 s on 60 vCPUs (AMD EPYC).", "HSE06 band edges of a bulk crystal in our DFT code (2 atoms): 6 s on 16 vCPUs (AMD EPYC).", "r²SCAN+rVV10 relaxation of a slab in our DFT code, 7 runs (64 to 184 atoms): 110 to 1,971 s each on 16 vCPUs (AMD EPYC, Intel Xeon).", "r²SCAN+rVV10 single point of a slab in our DFT code, 7 runs (64 to 184 atoms): 33 to 534 s each on 16 vCPUs (AMD EPYC, Intel Xeon)."]}